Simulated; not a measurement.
{"series": "Local modes of C_B–H_i in cubic BN, by charge", "what_changes": "the charge", "about": "These values are gathered from the members' own records, and the series may have further members that aren't given here. A pair of members is compared in the methods that have both. The methods disagree on it if two put it in opposite orders, each by more than any stated margin, and it's otherwise too close to tell if one is within that margin. Signs are counted likewise. A percentage is null where the mean size is within the margin. Agreement between methods doesn't show that they're right.", "quantities": [{"quantity": "the harmonic wavenumber of the highest local vibrational mode of the defect's light atoms and their neighbours, in cm⁻¹", "methods_and_checks": ["Plane-wave PAW DFT in VASP, by finite displacements, in cells of 64 to 224 sites. Each method relaxes the defect itself, on one fixed lattice. A mode counts as local only outside the host's phonon bands, so a defect with none may still vibrate faster than one whose mode lies in a gap between them. Another method's value is for the mode that is highest in r²SCAN, though it may not be that method's own highest. It's r²SCAN's value times their ratio, which may be from a smaller cell or fewer k-points. A small v is a vacancy. For modes of H, r²SCAN passed a check against 43 measured lines, mostly stretches, in Si, Ge, III–V and II–VI compounds and oxides. Taking the anharmonic fundamental where one is given, it was 3.3% off on average and 12% at worst, and its changes between defects in one host were 15% off, with the right sign in all 61 that were over 3%. Ten of those stretches have only a harmonic value, which was 5% too high on average. With the same anharmonic shifts, HSE06 was about 4% off (mostly too high), PBEsol 6% (mostly too low) and RPBE 3%."], "members": [{"member": "-2", "note": "In r²SCAN it lies 168% above the host's phonon bands. The light atom with the largest share is H (93%), which is nearest to C at 1.03 Å.", "r²SCAN": 3518.0, "HSE06": 3541.0, "PBEsol": 3332.0, "RPBE": 3438.0}, {"member": "0", "note": "In r²SCAN it lies 114% above the host's phonon bands. The light atom with the largest share is H (94%), which is nearest to C at 1.07 Å and N at 1.26 Å.", "r²SCAN": 2807.0, "HSE06": 2801.0, "PBEsol": 2609.0, "RPBE": 2709.0}, {"member": "+1", "note": "In r²SCAN it lies 103% above the host's phonon bands. The light atom with the largest share is H (95%), which is nearest to N at 1.05 Å and C at 1.25 Å.", "r²SCAN": 2668.0, "HSE06": 2758.0, "PBEsol": 2664.0, "RPBE": 2600.0}], "agreement": {"margin": 10.0, "all methods": {"on_each_member's_sign": {"agree": 3, "disagree": 0}, "on_each_pair's_order": {"agree": 2, "disagree": 1}}, "HSE06 against r²SCAN": {"on_each_member's_sign": {"agree": 3, "disagree": 0}, "on_each_pair's_order": {"agree": 3, "disagree": 0}, "mean_difference": 35.7, "mean_absolute_difference_as_percent_of_the_mean_size": 1.3, "mean_absolute_difference_in_changes_between_members_as_percent_of_their_mean_size": 11.3}, "PBEsol against r²SCAN": {"on_each_member's_sign": {"agree": 3, "disagree": 0}, "on_each_pair's_order": {"agree": 2, "disagree": 1}, "mean_difference": -129.0, "mean_absolute_difference_as_percent_of_the_mean_size": 4.3, "mean_absolute_difference_in_changes_between_members_as_percent_of_their_mean_size": 22.8}, "RPBE against r²SCAN": {"on_each_member's_sign": {"agree": 3, "disagree": 0}, "on_each_pair's_order": {"agree": 3, "disagree": 0}, "mean_difference": -82.0, "mean_absolute_difference_as_percent_of_the_mean_size": 2.7, "mean_absolute_difference_in_changes_between_members_as_percent_of_their_mean_size": 3.5}}}]}